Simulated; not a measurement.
{"series": "Wet etching by H₂O₂ with NH₃, as an oxidant, with 3 further water molecules: Si(SiH₃)–SiH₃, with H or F on the centre", "what_changes": "the number of F groups on the centre", "about": "These values are gathered from the members' own records, and the series may have further members that aren't given here. A pair of members is compared in the methods that have both. The methods disagree on it if two put it in opposite orders, each by more than any stated margin, and it's otherwise too close to tell if one is within that margin. Signs are counted likewise. A percentage is null where the mean size is within the margin. Agreement between methods doesn't show that they're right.", "quantities": [{"quantity": "the free-energy barrier at 25 °C, in kJ/mol, as the largest rise from the separate reactants, their complex or an intermediate", "methods_and_checks": ["Each cluster is a free molecule, whose name gives the bond that breaks after a dash, or as atoms 1 and 2 of its SMILES, and one step's rate isn't a film's etch rate. The functionals' values are def2-TZVPD single points by PySCF 2.15.1, in SMD water unless another continuum is named, on B3LYP-D4's structures, which a learned potential proposed, and with B3LYP-D4's vibrations. Any CCSD(T) is Psi4 1.11's DLPNO, with MP2's correction to the basis limit and ωB97M-V's solvation. The separate reactants are the cluster alone, and the etchant with its waters, each at 1 mol/L but for water, which is pure. Every method's barrier is along the path whose top is the lowest found by ωB97M-V, though it may start from a minimum beside that path, and every method's highest free energy is on that same path, which needn't be the lowest by the other methods. These calculations missed their check against measurements. ωB97M-V's barriers are 13 kJ/mol (17%) off on average for molecules in water, and order 49 of 53 clearly different pairs rightly, but its differences are about as far off as the measured ones are large. Against films' etch rates it's 27 kJ/mol (30%) off for Si, Ge and their compounds, and 44 (54%) too low for metals' oxides. It orders only 24 of 35 clear pairs of films rightly, and wrongly makes nitride faster than silica in dilute HF, and Ge slower than Si in H₂O₂.", "In our oxidations by peroxides, ωB97M-V is on average 14 kJ/mol (about 12% of the barrier) above CCSD(T) at 100 highest saddles whose O–O is over 1.7 Å, by up to 49, but on average level with it at 292 shorter ones. So a barrier with a long O–O is probably too high, and its choice between two mechanisms with unlike O–O lengths is unreliable.", "The products' complex is the lowest oxidised form that was found, which may lie further steps beyond the last saddle.", "The etchant's parts start together, and the cost of bringing them together from a dilute bath is left out."], "members": [{"member": "SiH₂(SiH₃)–SiH₃", "note": "Oxidation in several steps. Its zero leaves out the coming together of NH₃ and H₂O₂ from a dilute bath, whose free energy is +3 kJ/mol by ωB97M-V at 1 mol/L, from three waters round each.", "ωB97M-V": 86.0, "PBE0-D3(BJ)": 79.0, "LC-ωPBE-D3(BJ)": 106.4, "CCSD(T)": 85.4, "ωB97M-V in C-PCM": 90.6}, {"member": "SiH(SiH₃)F–SiH₃", "note": "Oxidation in several steps. Its zero leaves out the coming together of NH₃ and H₂O₂ from a dilute bath, whose free energy is +3 kJ/mol by ωB97M-V at 1 mol/L, from three waters round each.", "ωB97M-V": 35.8, "PBE0-D3(BJ)": 36.9, "r²SCAN-D4": 34.4, "LC-ωPBE-D3(BJ)": 57.9, "ωB97M-V in C-PCM": 41.7}, {"member": "Si(SiH₃)F₂–SiH₃", "note": "Oxidation in several steps. Its zero leaves out the coming together of NH₃ and H₂O₂ from a dilute bath, whose free energy is +3 kJ/mol by ωB97M-V at 1 mol/L, from three waters round each.", "ωB97M-V": 33.6, "PBE0-D3(BJ)": 24.7, "r²SCAN-D4": 20.7, "LC-ωPBE-D3(BJ)": 50.0, "ωB97M-V in C-PCM": 34.5}]}, {"quantity": "the path's highest free energy above the separate reactants at 25 °C, in kJ/mol", "methods_and_checks": ["Each cluster is a free molecule, whose name gives the bond that breaks after a dash, or as atoms 1 and 2 of its SMILES, and one step's rate isn't a film's etch rate. The functionals' values are def2-TZVPD single points by PySCF 2.15.1, in SMD water unless another continuum is named, on B3LYP-D4's structures, which a learned potential proposed, and with B3LYP-D4's vibrations. Any CCSD(T) is Psi4 1.11's DLPNO, with MP2's correction to the basis limit and ωB97M-V's solvation. The separate reactants are the cluster alone, and the etchant with its waters, each at 1 mol/L but for water, which is pure. Every method's barrier is along the path whose top is the lowest found by ωB97M-V, though it may start from a minimum beside that path, and every method's highest free energy is on that same path, which needn't be the lowest by the other methods. These calculations missed their check against measurements. ωB97M-V's barriers are 13 kJ/mol (17%) off on average for molecules in water, and order 49 of 53 clearly different pairs rightly, but its differences are about as far off as the measured ones are large. Against films' etch rates it's 27 kJ/mol (30%) off for Si, Ge and their compounds, and 44 (54%) too low for metals' oxides. It orders only 24 of 35 clear pairs of films rightly, and wrongly makes nitride faster than silica in dilute HF, and Ge slower than Si in H₂O₂.", "In our oxidations by peroxides, ωB97M-V is on average 14 kJ/mol (about 12% of the barrier) above CCSD(T) at 100 highest saddles whose O–O is over 1.7 Å, by up to 49, but on average level with it at 292 shorter ones. So a barrier with a long O–O is probably too high, and its choice between two mechanisms with unlike O–O lengths is unreliable.", "The products' complex is the lowest oxidised form that was found, which may lie further steps beyond the last saddle.", "The etchant's parts start together, and the cost of bringing them together from a dilute bath is left out."], "members": [{"member": "SiH₂(SiH₃)–SiH₃", "ωB97M-V": 86.0, "PBE0-D3(BJ)": 79.0, "LC-ωPBE-D3(BJ)": 106.4, "CCSD(T)": 85.4, "ωB97M-V in C-PCM": 90.6}, {"member": "SiH(SiH₃)F–SiH₃", "ωB97M-V": 35.8, "PBE0-D3(BJ)": 36.9, "r²SCAN-D4": 34.4, "LC-ωPBE-D3(BJ)": 57.9, "ωB97M-V in C-PCM": 41.7}, {"member": "Si(SiH₃)F₂–SiH₃", "ωB97M-V": 21.7, "PBE0-D3(BJ)": 24.7, "r²SCAN-D4": 20.7, "LC-ωPBE-D3(BJ)": 41.9, "ωB97M-V in C-PCM": 28.1}]}]}